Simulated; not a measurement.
{"material": "P6/mmm YCu₅(10-10) on P-3m1 Sm₂O₂S(01-11)", "family": "metals on semiconductors and insulators", "design": {"substrate": "Sm2O2S", "film": "YCu5", "fit": 1}, "method": "One abrupt interface between two stoichiometric slabs in vacuum, at 0 K, with the film strained to the substrate. Each crystal was relaxed beforehand in r²SCAN+rVV10 in VASP. The learned potential PET-MAD ranked its faces and endings, and with D3 chose the arrangement, and but for a ferromagnet set the film's thinning and inner displacements and each slab's far face, which DFT holds as they are. r²SCAN+rVV10 in our DFT code (PAW, 480 eV, dipole correction) relaxed up to 6 Å on each side of the interface, and the same atoms of each slab alone, for up to three pairs of endings. The values are those of the pair with the highest work of separation less what its two cuts cost in the potential. Band edges are those of the unstrained bulk crystals in HSE06, plus any spin–orbit shift from r²SCAN in VASP, lined up by the atoms' potentials in each slab's middle, and followed to the interface along any field there.", "check_against_measurements": {"summary": "The barriers were compared with published measurements on 249 pairs, whatever face was measured and with a pair's two barriers related by its measured gap, and were 0.45 eV off for electrons and 0.53 for holes (root mean square), with the largest misses on wide gaps. Their differences between two substrates under one metal beat predicting none, though for electrons only narrowly without the gaps of over 5 eV, but those between two metals on one substrate didn't: they were 0.44 eV off against 0.38, though 70% of those measured at 0.2 eV or more had the right sign. The works were compared with those of 62 pairs, mostly from liquid drops on ceramics or glass and then raised by 28% (the median by which the solid metals' calculated surface energies exceed their liquids' measured surface tensions), and were 0.76 J/m² too high on average, most of all on nitrides, SiC and diamond, and their differences were worse than predicting none (1.04 against 0.54 J/m²). The dipole is unchecked. Where two metals' barriers were calculated to differ by 0.65 eV or more, the measured difference was typically a third of that, so a ranking of metals is the calculation's, and may not hold in real contacts. The 25 electron barriers that were calculated at 0.6 eV or less, with 1.5 eV or more for holes, were 0.5 eV too low on average. About a fifth of the library was added after this comparison: most of its magnets, ordered alloys and semimetals, every crystal of over 24 atoms, and those with Pr, Nd or a noble gas. Eleven electron barriers with those metals, seven of them Cr's, were then 0.77 eV off, or 0.43 without Cr on BN, which was 2.2 eV too low. Three more were stopped unfinished.", "properties": {"electron barrier": {"bar": "missed, with an error in a change of substrate of 0.63 eV, against a bar of 0.40 and 1.31 for predicting no change", "least_change_taken_as_resolved": "0.65 eV"}, "hole barrier": {"bar": "missed, with an error in a change of substrate of 0.80 eV, against a bar of 0.40 and 1.71 for predicting no change", "least_change_taken_as_resolved": "0.8 eV"}}, "failed": {"a barrier's change between two metals on one substrate": "an error of 0.44 eV, against a bar of 0.40 and 0.38 for predicting no change", "work of separation": "an error in a change of 1.04 J/m², against a bar of 0.45 and 0.54 for predicting no change"}}, "known_limit": "Against measurements of liquid metals on crystals with a gap, this method's works of separation did worse than predicting no change. They are those of ideal, clean faces, and can be many times the measured ones, above all on diamond, SiC and nitrides. Where our DFT code holds a lanthanide's 4f shell in the core, it uses pslibrary's PAW files with an added f projector. That projector was set by agreement with VASP, so a repeat in VASP isn't wholly independent. Where a line on other endings gives only their values, their warnings weren't printed. Such an ending may have a field, charge in its bands, next to no gap or rearranged atoms, as about half of those in a test of junctions did.", "warnings": ["The 4f electrons of Sm are held in the core, as for a trivalent atom.", "Nothing tests whether the two crystals would react, or whether this interface could be grown. Other faces, endings or oxygen contents can give very different values."], "caution": "Some of these results are doubtful; see the notes after them.", "substrate": {"formula": "Sm2O2S", "space_group": "P-3m1", "lattice_lengths_A": [3.892, 3.892, 6.72], "face": "(01-11)", "cells_in_the_ending": 1, "outer_planes_before_relaxing": "O, SmS at 0.8 Å, Sm at 1.0 Å, O at 1.8 Å", "hse06_gap_eV": 3.93, "spin_orbit_coupling_included": true, "bare_ionisation_energy_eV": 5.82, "bare_electron_affinity_eV": 1.89}, "film": {"formula": "YCu5", "space_group": "P6/mmm", "lattice_lengths_A": [4.995, 4.995, 4.01], "face": "(10-10)", "cells_in_the_ending": 1, "outer_planes_before_relaxing": "YCu, Cu at 1.4 Å, Cu₂ at 2.2 Å, Cu at 2.9 Å", "bare_work_function_eV": 3.41}, "fit": "3 cells of YCu₅(10-10) on 2 of Sm₂O₂S(01-11), with [0001] along [2-1-10], in 58.5 Å² and 114 atoms; the film is strained by +0.3% and −2.9% in the plane and +1.6% along its normal", "values": {"electron_barrier_eV": 0.89, "hole_barrier_eV": 3.04, "work_of_separation_J_per_m2": 1.37, "shortest_distance_across_A": 2.18, "interface_dipole_eV": 0.63}, "standard_errors": {}, "definitions": {"electron_barrier_eV": "The substrate's conduction edge less the Fermi level.", "hole_barrier_eV": "The Fermi level less the substrate's valence edge.", "work_of_separation_J_per_m2": "The energy to part the interface into two relaxed slabs, with the film still strained.", "shortest_distance_across_A": "The shortest distance between an atom of the substrate and one of the film.", "interface_dipole_eV": "How far joining raises the film's levels against the substrate's, from where a common vacuum level puts them."}, "search": ["the learned potential PET-MAD, with D3's dispersion, relaxed 32 placings of 2 pairs of endings, and has a work of separation of 1.57 J/m² for this one", "Sm₂O₂S ends, before relaxing and in one cell of its face, in O, SmS at 0.8 Å, Sm at 1.0 Å, O at 1.8 Å", "YCu₅ ends, before relaxing and in one cell of its face, in YCu, Cu at 1.4 Å, Cu₂ at 2.2 Å, Cu at 2.9 Å", "the potential has no spin, and was given Y in place of Sm"], "other_endings": ["in the same DFT with YCu₅ ending in Cu, Cu₂ at 0.7 Å, Cu at 1.4 Å, YCu at 2.9 Å, which ranks 0.32 J/m² behind: electron barrier 1.40 eV, hole barrier 2.53 eV, dipole +1.06 eV and work of separation 1.06 J/m²"], "bonding": "shortest distance across 2.18 Å (Y–O, the film's atom first); contacts within 1.17 times their covalent radii and 0.7 Å of both atoms' shortest: Y–O 3.4 per nm² at 2.18–2.40 Å, Cu–O 1.7 per nm² at 2.19 Å, Y–S 3.4 per nm² at 2.81–3.00 Å, Cu–Sm 5.1 per nm² at 3.06–3.41 Å", "structure": {"cell_A": [[3.892, 0.0, 0.0], [0.0, 15.036, 0.0], [0.0, 0.0, 43.2]], "symbols": "O Sm S Sm O O Sm S Sm O O Sm S Sm O O Sm S Sm O O Sm S Sm O O Sm S Sm O O Sm S Sm O O Sm S Sm O O Sm S Sm O O Sm S Sm O O Sm S Sm O O Sm S Sm O Cu Cu Cu Cu Y Cu Cu Cu Cu Cu Y Cu Cu Cu Cu Cu Y Cu Cu Cu Cu Cu Y Cu Cu Cu Cu Cu Y Cu Cu Cu Cu Cu Y Cu Cu Cu Cu Cu Y Cu Cu Cu Cu Cu Y Cu Cu Cu Cu Cu Y Cu", "substrate_atoms": 60, "positions_from_the_learned_potential_A": [[3.89, 3.27, 6.86], [1.94, 2.3, 7.4], [0.0, 14.96, 7.4], [3.89, 5.28, 7.79], [1.95, 4.32, 8.47], [1.95, 1.73, 9.56], [3.89, 0.71, 10.21], [3.89, 6.01, 10.44], [1.95, 3.78, 10.6], [0.0, 2.79, 11.26], [3.89, 0.25, 12.41], [0.0, 6.73, 13.14], [1.95, 4.53, 13.3], [3.89, 2.34, 13.46], [1.95, 1.3, 14.19], [3.89, 6.26, 15.42], [1.95, 5.21, 16.16], [3.89, 3.02, 16.31], [1.95, 0.83, 16.47], [1.95, 7.3, 17.21], [1.95, 4.75, 18.39], [0.0, 3.76, 19.04], [1.94, 1.5, 19.25], [1.95, 6.83, 19.36], [0.0, 5.85, 20.07], [0.0, 3.22, 21.21], [1.94, 2.25, 21.91], [0.0, 0.02, 22.37], [0.0, 5.3, 22.24], [1.95, 4.32, 22.81], [1.95, 10.79, 6.86], [3.89, 9.81, 7.4], [1.95, 7.44, 7.4], [1.95, 12.8, 7.79], [3.89, 11.84, 8.47], [0.0, 9.25, 9.56], [1.95, 8.23, 10.21], [1.94, 13.53, 10.44], [0.0, 11.3, 10.6], [1.95, 10.31, 11.26], [1.95, 7.77, 12.41], [1.95, 14.24, 13.14], [0.0, 12.05, 13.3], [1.95, 9.86, 13.46], [0.0, 8.82, 14.19], [1.95, 13.78, 15.42], [0.0, 12.73, 16.16], [1.95, 10.54, 16.31], [3.89, 8.35, 16.47], [0.0, 14.82, 17.21], [3.89, 12.27, 18.37], [1.95, 11.28, 18.99], [3.89, 9.07, 19.22], [0.0, 14.36, 19.35], [1.95, 13.38, 20.04], [1.94, 10.81, 21.21], [3.89, 9.84, 21.86], [1.94, 7.67, 22.16], [1.94, 12.81, 22.16], [0.0, 12.02, 22.99], [1.95, 8.61, 36.34], [0.0, 7.41, 35.61], [0.01, 4.8, 35.61], [1.95, 6.11, 35.11], [1.95, 8.61, 33.57], [0.01, 6.11, 33.53], [1.95, 6.11, 32.07], [0.01, 4.85, 31.38], [0.01, 7.36, 31.38], [1.95, 3.6, 30.65], [1.96, 6.11, 29.29], [0.01, 8.71, 29.21], [1.95, 8.63, 27.77], [0.0, 7.38, 27.16], [0.01, 4.85, 27.2], [1.95, 6.14, 26.53], [1.94, 8.39, 24.81], [0.0, 6.08, 25.13], [1.95, 3.6, 36.34], [0.0, 2.39, 35.61], [0.01, 14.83, 35.61], [1.95, 1.09, 35.11], [1.95, 3.6, 33.57], [0.01, 1.09, 33.53], [1.95, 1.09, 32.07], [0.01, 14.88, 31.38], [0.01, 2.35, 31.38], [1.95, 13.62, 30.65], [1.96, 1.05, 29.13], [0.01, 3.5, 29.22], [1.95, 3.58, 27.84], [0.01, 2.36, 26.87], [0.01, 0.02, 27.21], [1.96, 0.9, 25.97], [1.95, 3.8, 24.96], [0.01, 1.56, 24.5], [1.95, 13.62, 36.34], [0.0, 12.42, 35.61], [0.01, 9.82, 35.61], [1.95, 11.12, 35.11], [1.95, 13.62, 33.57], [0.01, 11.12, 33.53], [1.95, 11.12, 32.07], [0.01, 9.86, 31.38], [0.01, 12.37, 31.38], [1.95, 8.61, 30.65], [1.96, 11.15, 29.15], [0.01, 13.62, 29.17], [1.96, 13.63, 27.38], [0.01, 12.19, 27.22], [0.0, 9.83, 26.87], [1.95, 11.3, 26.05], [3.89, 13.62, 24.88], [0.0, 10.67, 24.62]], "relaxed_positions_A": [[3.89, 3.27, 6.86], [1.94, 2.3, 7.4], [0.0, 14.96, 7.4], [3.89, 5.28, 7.79], [1.95, 4.32, 8.47], [1.95, 1.73, 9.56], [3.89, 0.71, 10.21], [3.89, 6.01, 10.44], [1.95, 3.78, 10.6], [0.0, 2.79, 11.26], [3.89, 0.25, 12.41], [0.0, 6.73, 13.14], [1.95, 4.53, 13.3], [3.89, 2.34, 13.46], [1.95, 1.3, 14.19], [3.89, 6.26, 15.42], [1.95, 5.21, 16.16], [3.89, 3.02, 16.31], [1.95, 0.83, 16.47], [1.95, 7.3, 17.21], [1.95, 4.76, 18.44], [0.0, 3.72, 19.18], [1.95, 1.51, 19.34], [1.95, 6.85, 19.5], [0.0, 5.82, 20.23], [0.0, 3.2, 21.41], [1.95, 2.14, 22.19], [0.0, -0.06, 22.4], [0.0, 5.3, 22.5], [1.95, 4.25, 23.15], [1.95, 10.79, 6.86], [3.89, 9.81, 7.4], [1.95, 7.44, 7.4], [1.95, 12.8, 7.79], [3.89, 11.84, 8.47], [0.0, 9.25, 9.56], [1.95, 8.23, 10.21], [1.94, 13.53, 10.44], [0.0, 11.3, 10.6], [1.95, 10.31, 11.26], [1.95, 7.77, 12.41], [1.95, 14.24, 13.14], [0.0, 12.05, 13.3], [1.95, 9.86, 13.46], [0.0, 8.82, 14.19], [1.95, 13.78, 15.42], [0.0, 12.73, 16.16], [1.95, 10.54, 16.31], [3.89, 8.35, 16.47], [0.0, 14.82, 17.21], [3.89, 12.26, 18.41], [1.95, 11.22, 19.1], [3.89, 9.04, 19.32], [0.0, 14.37, 19.46], [1.95, 13.32, 20.12], [1.95, 10.79, 21.39], [3.89, 9.8, 22.14], [1.95, 7.61, 22.41], [1.95, 12.85, 22.34], [0.0, 12.01, 23.26], [1.94, 8.57, 36.71], [-0.0, 7.36, 35.98], [0.0, 4.76, 35.98], [1.95, 6.06, 35.48], [1.94, 8.57, 33.94], [0.0, 6.06, 33.9], [1.95, 6.06, 32.44], [0.0, 4.81, 31.75], [0.0, 7.32, 31.75], [1.95, 3.56, 31.01], [1.95, 6.08, 29.63], [0.0, 8.66, 29.55], [1.95, 8.6, 28.1], [0.0, 7.36, 27.49], [0.0, 4.78, 27.52], [1.95, 6.09, 26.87], [1.95, 8.33, 25.12], [0.0, 6.05, 25.46], [1.94, 3.56, 36.71], [-0.0, 2.35, 35.98], [0.0, 14.79, 35.98], [1.95, 1.05, 35.48], [1.94, 3.56, 33.94], [0.0, 1.05, 33.9], [1.95, 1.05, 32.44], [0.0, 14.83, 31.75], [0.0, 2.3, 31.75], [1.95, 13.58, 31.01], [1.95, 1.01, 29.45], [0.0, 3.47, 29.58], [1.95, 3.54, 28.17], [0.0, 2.31, 27.28], [0.0, -0.06, 27.5], [1.95, 0.84, 26.26], [1.95, 3.78, 25.27], [0.0, 1.56, 24.92], [1.94, 13.58, 36.71], [-0.0, 12.38, 35.98], [0.0, 9.77, 35.98], [1.95, 11.08, 35.48], [1.94, 13.58, 33.94], [0.0, 11.08, 33.9], [1.95, 11.08, 32.44], [0.0, 9.82, 31.75], [0.0, 12.33, 31.75], [1.95, 8.57, 31.01], [1.95, 11.1, 29.47], [0.0, 13.57, 29.5], [1.95, 13.59, 27.64], [0.0, 12.19, 27.48], [0.0, 9.82, 27.23], [1.95, 11.24, 26.33], [3.89, 13.6, 25.06], [0.0, 10.59, 24.93]], "largest_force_eV_per_A": 0.055}, "notes_on_the_results": {"warnings": ["The interface has rearranged, moving an atom of Y in YCu₅ by 1.9 Å. The work includes that, and another search could end elsewhere."]}, "run_times": ["structure search with the learned potential PET-MAD and D3 (114 atoms): 251 s on 16 vCPUs (AMD EPYC).", "r²SCAN+rVV10 potentials and edges of a bulk crystal in our DFT code (5 atoms): 7 s on 16 vCPUs (AMD EPYC).", "HSE06 band edges of a bulk crystal in our DFT code (5 atoms): 22 s on 16 vCPUs (AMD EPYC).", "r²SCAN+rVV10 relaxation of a slab in our DFT code, 5 runs (54 to 114 atoms): 41 to 802 s each on 16 vCPUs (AMD EPYC, Intel Xeon).", "r²SCAN+rVV10 single point of a slab in our DFT code, 5 runs (54 to 114 atoms): 60 to 260 s each on 16 vCPUs (AMD EPYC, Intel Xeon)."]}